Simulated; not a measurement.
{"formula": "Ca3DySb3", "space_group": "Cc", "property": "orbital make-up of the electronic states", "method": {"name": "r²SCAN+rVV10, with Löwdin's projections of the states", "program": "our DFT code", "known_error": "In our tests on 61 crystals, our DFT code and VASP agreed within 0.05 eV on a centre and 1 point on a share nine times in ten, but another choice of orbitals often changes a share by 10 to 60% of itself, and typically moves a centre by 0.1 eV, or by 0.3 for an early metal's d and 0.7 for a metal's p."}, "notes": ["Our DFT code projects the states on free atoms' orbitals, made orthogonal by Löwdin's method, and our own script averages over energy, so counts and shares are approximate.", "A shell's centre is the mean energy of the middle 80% of its filled states, over all its element's atoms, and its marks are the means around their 10% and 90% points. Its count includes its share of the bonds, so a formally empty shell has one too.", "Energies are from the valence-band top, and states are counted down to −17 eV. A shell may have gaps between its marks, so its centre is a mean and needn't be a level. Weight in a distant band can pull a mark far out, and the centre too.", "The shares of the highest filled and the lowest empty state are means over any states that are degenerate with them. Those within 0.3 eV can differ, since a flatter band nearby can outweigh that state.", "The rest of the states lies in shells that aren't named, such as most elements' outer s, or in no orbital, as between the atoms. Most metals' empty p shells aren't projected on, so their neighbours' counts and shares take in part of that weight.", "The empty d shell of Ca is projected on for the shares, and not for the counts.", "The d shells of Ca and Dy are wide enough to take in part of the neighbours' states, so their weight in the filled states can be too high.", "These states are calculated without spin–orbit coupling, which would split Sb 5p.", "The remaining notes are on the crystal's structure and ground state.", "Dy is calculated as trivalent, with its 4f electrons held in the core, so their moment and levels are left out. Its PAW file is pslibrary's, regenerated with an added f projector that was set by agreement with VASP.", "Without spin–orbit coupling, a narrow gap in r²SCAN+rVV10 of a compound of Sb, Te, Hg or Tl can be too wide as well as too narrow.", "With spin–orbit coupling a gap in r²SCAN+rVV10 is usually too narrow, so it needn't be nearer the real one than the gap without.", "The ground state's values with spin–orbit coupling are our DFT code's without it, plus the changes that VASP finds in r²SCAN, since our DFT code can't add it with our PAW files that hold 4f electrons in the core."], "caution": "The crystal's structure or ground state is in some doubt; see the notes after the results.", "values": {"filled_shells": {"Dy 5d": {"electrons_per_atom": 2.0, "centre_eV": null, "lower_mark_eV": null, "upper_mark_eV": -1.0}, "Sb 5s": {"electrons_per_atom": 1.7, "centre_eV": -8.93, "lower_mark_eV": -9.4, "upper_mark_eV": -7.7}, "Sb 5p": {"electrons_per_atom": 4.6, "centre_eV": -2.05, "lower_mark_eV": -3.5, "upper_mark_eV": -0.9}}, "shares_within_0.3_eV_of_the_valence_band_top_percent": {"Sb 5p": 79, "Ca 3d": 11, "Dy 5d": 7, "the rest": 3}, "shares_within_0.3_eV_of_the_conduction_band_bottom_percent": {"Dy 5d": 52, "Ca 3d": 33, "Sb 5p": 5, "the rest": 10}, "shares_of_the_highest_filled_state_percent": {"Sb 5p": 88, "Ca 3d": 5, "Dy 5d": 4, "the rest": 2}, "shares_of_the_lowest_empty_state_percent": {"Dy 5d": 53, "Ca 3d": 31, "Sb 5p": 3, "the rest": 12}}, "structure": {"cell": {"a": 9.366, "b": 13.152, "c": 8.132, "beta": 125.08}, "sites": [["Ca", "4a", 0, 0.0006, 0], ["Ca", "4a", 0.1003, 0.2482, 0.2124], ["Ca", "4a", 0.3142, 0.1791, 0.8474], ["Dy", "4a", 0.0683, 0.4266, 0.8527], ["Sb", "4a", 0.2414, 0.3806, 0.6034], ["Sb", "4a", 0.318, 0.0603, 0.4827], ["Sb", "4a", 0.4272, 0.3102, 0.2231]], "relaxed_in": "r²SCAN+rVV10", "starting_structure": "a guess, made by putting other elements into another crystal's structure, and relaxing or resizing it with learned potentials"}, "ground_state": {"method": "r²SCAN+rVV10", "program": "our DFT code", "energy_above_hull_meV_per_atom": 0, "magnetic_order_without_4f_moments": "none"}, "notes_on_the_results": {"notes": ["Part of Dy 5d lies far down, among the s bands, which pull its lower mark down to −7.6 eV, and can pull its centre too, which comes out at −2.55 eV, so neither is given as a value.", "The remaining notes are on the crystal's structure and ground state.", "The ground state's band edges weren't searched for again with spin–orbit coupling, so its gap with that may be too wide."]}, "run_times": {"this_property": ["Our DFT code, r²SCAN+rVV10 single point with density of states, 2 runs (14 atoms, 5×5×5 k-mesh, 9×9×9 k-mesh for the density of states): 4.0 to 5.9 min each on 16 vCPUs (Intel Xeon).", "Of these, the runs added for the analysis of the shells (methods run: r²SCAN+rVV10) used 94 vCPU-minutes.", "Of these, the runs added for the analysis of the band edges (methods run: r²SCAN+rVV10) used 65 vCPU-minutes.", "A calculation may also rest on runs that weren't added for it."]}}